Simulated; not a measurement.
{"material": "Fd-3m LiGa(111) on Cm AlGa₃N₄(010) [wurtzite (11-20)]", "family": "metals on semiconductors and insulators", "design": {"substrate": "AlGa3N4", "film": "LiGa", "fit": 1}, "method": "One abrupt interface between two stoichiometric slabs in vacuum, at 0 K, with the film strained to the substrate. Indices are on the axes of each space group's standard setting. Each crystal was relaxed beforehand in r²SCAN+rVV10 in VASP. The learned potential PET-MAD ranked its faces and endings, and with D3 chose the arrangement, and but for magnetic metals and some other magnets set the film's thinning and inner displacements and each slab's far face, which DFT holds as they are. r²SCAN+rVV10 in our DFT code (PAW, 480 eV, dipole correction) relaxed up to 6 Å on each side of the interface, and the same atoms of each slab alone, for up to three pairs of endings. The values are those of the pair with the highest work of separation less the cost of its two cuts, which is the potential's less what the bare slabs gain in DFT. Band edges are those of the unstrained bulk crystals in HSE06, plus any spin–orbit shift from r²SCAN in VASP, lined up by the atoms' potentials in each slab's middle, and followed to the interface along any field there.", "check_against_measurements": {"summary": "The barriers were compared with published measurements on 249 pairs, whatever face was measured and with a pair's two barriers related by its measured gap, and were 0.45 eV off for electrons and 0.53 for holes (root mean square), with the largest misses on wide gaps. Their differences between two substrates under one metal beat predicting none, though for electrons only narrowly without the gaps of over 5 eV, but those between two metals on one substrate didn't: they were 0.44 eV off against 0.38, though 70% of those measured at 0.2 eV or more had the right sign. The works were compared with those of 62 pairs, mostly from liquid drops on ceramics or glass and then raised by 28% (the median by which the solid metals' calculated surface energies exceed their liquids' measured surface tensions), and were 0.76 J/m² too high on average, most of all on nitrides, SiC and diamond, and their differences were worse than predicting none (1.04 against 0.54 J/m²). The dipole is unchecked. Where two metals' barriers were calculated to differ by 0.65 eV or more, the measured difference was typically a third of that, so a ranking of metals is the calculation's, and may not hold in real contacts. The 25 electron barriers that were calculated at 0.6 eV or less, with 1.5 eV or more for holes, were 0.5 eV too low on average. About a fifth of the library was added after this comparison: most of its magnets, ordered alloys and semimetals, every crystal of over 24 atoms, and those with Pr, Nd or a noble gas. Eleven electron barriers with those metals, seven of them Cr's, were then 0.77 eV off, or 0.43 without Cr on BN, which was 2.2 eV too low. Three more were stopped unfinished.", "properties": {"electron barrier": {"bar": "missed, with an error in a change of substrate of 0.63 eV, against a bar of 0.40 and 1.31 for predicting no change", "least_change_taken_as_resolved": "0.65 eV"}, "hole barrier": {"bar": "missed, with an error in a change of substrate of 0.80 eV, against a bar of 0.40 and 1.71 for predicting no change", "least_change_taken_as_resolved": "0.8 eV"}}, "failed": {"a barrier's change between two metals on one substrate": "an error of 0.44 eV, against a bar of 0.40 and 0.38 for predicting no change", "work of separation": "an error in a change of 1.04 J/m², against a bar of 0.45 and 0.54 for predicting no change"}}, "known_limit": "Against measurements of liquid metals on crystals with a gap, this method's works of separation did worse than predicting no change. They are those of ideal, clean faces, and can be many times the measured ones, above all on diamond, SiC and nitrides. Our DFT code often warns that a k-mesh, which is shifted off Γ, lacks the crystal's symmetry. For 107 bulk crystals with that warning, the HSE06 gaps were within 0.1 eV of VASP's. Its effect on the slabs is untested.", "warnings": ["AlGa₃N₄ is a small ordered cell, which stands for a crystal whose mixed atoms are usually disordered. Its gap and band edges may differ from a random one's by a few tenths of an eV.", "Nothing tests how far the two crystals would react in time, or whether this interface could be grown. Other faces, endings or oxygen contents can give very different values."], "caution": "Some of these results are doubtful; see the notes after them.", "substrate": {"formula": "AlGa3N4", "space_group": "Cm", "lattice_lengths_A": [11.642, 3.161, 5.475], "face": "(010)", "cells_in_the_ending": 1, "outer_planes_before_relaxing": "AlGa₃N₄, AlGa₃N₄ at 1.6 Å", "on_the_relaxed_bare_face": "each element's outermost atom lies at a depth of 0.0 Å for N, 0.2 Å for Ga and 0.3 Å for Al", "hse06_gap_eV": 3.73, "r2scan_rvv10_gap_without_spin_orbit_coupling_eV": 2.87, "spin_orbit_coupling_included": true, "bare_ionisation_energy_eV": 6.68, "bare_electron_affinity_eV": 2.95}, "film": {"formula": "LiGa", "space_group": "Fd-3m", "lattice_lengths_A": [6.139, 6.139, 6.139], "face": "(111)", "cells_in_the_ending": 1, "outer_planes_before_relaxing": "Li, Ga at 0.9 Å, Ga at 1.8 Å, Li at 2.7 Å", "on_the_relaxed_bare_face": "each element's outermost atom lies at a depth of 0.0 Å for Li and 1.1 Å for Ga", "note": "The lattice lengths are the unstrained crystal's, and the bare levels the strained film's.", "bare_work_function_eV": 3.09}, "fit": "7 cells of LiGa(111) on 2 of AlGa₃N₄(010), with [12-3] along [001], in 112.5 Å² and 304 atoms; the film is strained by +3.3% and −4.7% in the plane and +0.1% along its normal", "values": {"electron_barrier_eV": 1.82, "hole_barrier_eV": 1.91, "work_of_separation_J_per_m2": 1.51, "shortest_distance_across_A": 1.84, "interface_dipole_eV": -1.69}, "standard_errors": {}, "definitions": {"electron_barrier_eV": "The substrate's conduction edge less the Fermi level.", "hole_barrier_eV": "The Fermi level less the substrate's valence edge.", "work_of_separation_J_per_m2": "The energy to part the interface into two relaxed slabs, with the film still strained.", "shortest_distance_across_A": "The shortest distance between an atom of the substrate and one of the film.", "interface_dipole_eV": "How far joining raises the film's levels against the substrate's, from where a common vacuum level puts them."}, "search": ["the learned potential PET-MAD, with D3's dispersion, relaxed 32 placings, and has a work of separation of 1.61 J/m² for this one", "AlGa₃N₄ ends, before relaxing and in one cell of its face, in AlGa₃N₄, AlGa₃N₄ at 1.6 Å", "LiGa ends, before relaxing and in one cell of its face, in Li, Ga at 0.9 Å, Ga at 1.8 Å, Li at 2.7 Å", "AlGa₃N₄'s indices are on its ordered cell's axes, and its (010) is the (11-20) face of its parent wurtzite"], "other_endings": [], "bonding": "shortest distance across 1.84 Å (Li–N, the film's atom first); contacts within 1.17 times their covalent radii and 0.7 Å of both atoms' shortest: Li–N 6.2 per nm² at 1.84–1.93 Å, Ga–N 0.9 per nm² at 1.96 Å, Ga–Ga 2.7 per nm² at 2.70–2.73 Å", "structure": {"cell_A": [[-10.951, 0.0, 0.0], [-5.476, -10.274, 0.0], [0.0, 0.0, 46.08]], "symbols": "Ga Ga Ga Al N N N N Ga Ga Ga Al N N N N Ga Ga Ga Al N N N N Ga Ga Ga Al N N N N Ga Ga Ga Al N N N N Ga Ga Ga Al N N N N Ga Ga Ga Al N N N N Ga Ga Ga Al N N N N Ga Ga Ga Al N N N N Ga Ga Ga Al N N N N Ga Ga Ga Al N N N N Ga Ga Ga Al N N N N Ga Ga Ga Al N N N N Ga Ga Ga Al N N N N Ga Ga Ga Al N N N N Ga Ga Ga Al N N N N Ga Ga Ga Al N N N N Ga Ga Ga Al N N N N Ga Ga Ga Al N N N N Ga Ga Ga Al N N N N Ga Ga Ga Al N N N N Ga Ga Ga Al N N N N Ga Ga Ga Al N N N N Ga Ga Ga Al N N N N Li Ga Ga Li Li Ga Ga Li Li Ga Ga Li Li Ga Ga Li Li Ga Ga Li Li Ga Ga Li Li Ga Ga Li Li Ga Ga Li Li Ga Ga Li Li Ga Ga Li Li Ga Ga Li Li Ga Ga Li Li Ga Ga Li Li Ga Ga Li Li Ga Ga Li Li Ga Ga Li Li Ga Ga Li Li Ga Ga Li Li Ga Ga Li Li Ga Ga Li Li Ga Ga Li Li Ga Ga Li Li Ga Ga Li Li Ga Ga Li Li Ga Ga Li Li Ga Ga Li Li Ga Ga Li Li Ga Ga Li", "substrate_atoms": 192, "positions_from_the_learned_potential_A": [[-8.41, -5.25, 6.94], [-9.87, -7.83, 6.96], [-2.92, -0.1, 6.95], [-9.86, -2.66, 6.98], [-8.2, -7.06, 6.8], [-10.07, -9.63, 6.69], [-8.24, -1.91, 6.75], [-10.05, -4.42, 6.74], [-10.98, -10.27, 8.26], [-7.28, -2.55, 8.27], [-10.97, -5.12, 8.26], [-7.29, -7.69, 8.29], [-10.92, -1.95, 8.33], [-7.3, -4.49, 8.3], [-5.52, -7.07, 8.31], [-7.31, -9.58, 8.3], [-8.22, -5.14, 9.91], [-10.03, -7.69, 9.92], [-8.21, -10.26, 9.92], [-10.03, -2.56, 9.92], [-8.17, -7.1, 9.9], [-10.05, -9.64, 9.88], [-8.24, -1.94, 9.9], [-10.04, -4.46, 9.89], [-5.48, -0.0, 11.48], [-7.3, -2.56, 11.48], [-10.94, -5.12, 11.48], [-7.3, -7.69, 11.48], [-10.91, -1.96, 11.48], [-7.3, -4.5, 11.48], [-5.51, -7.07, 11.48], [-7.29, -9.58, 11.48], [-8.21, -5.14, 13.06], [-10.04, -7.69, 13.06], [-8.2, -10.25, 13.06], [-10.04, -2.55, 13.06], [-8.17, -7.1, 13.06], [-10.04, -9.64, 13.06], [-8.25, -1.93, 13.06], [-10.03, -4.45, 13.06], [-5.48, -0.0, 14.64], [-7.3, -2.56, 14.64], [-10.94, -5.12, 14.64], [-7.3, -7.69, 14.64], [-10.91, -1.96, 14.64], [-7.3, -4.5, 14.64], [-5.51, -7.07, 14.64], [-7.29, -9.58, 14.64], [-8.21, -5.14, 16.22], [-10.04, -7.69, 16.22], [-8.2, -10.25, 16.22], [-10.04, -2.55, 16.22], [-8.17, -7.1, 16.22], [-10.04, -9.64, 16.22], [-8.25, -1.93, 16.22], [-10.03, -4.45, 16.22], [-5.48, -0.0, 17.8], [-7.3, -2.56, 17.8], [-10.94, -5.12, 17.8], [-7.3, -7.69, 17.8], [-10.91, -1.96, 17.8], [-7.3, -4.5, 17.8], [-5.51, -7.07, 17.8], [-7.29, -9.58, 17.8], [-8.21, -5.13, 19.38], [-10.04, -7.69, 19.37], [-8.21, -10.25, 19.36], [-10.03, -2.55, 19.37], [-8.18, -7.09, 19.37], [-10.04, -9.63, 19.38], [-8.24, -1.93, 19.39], [-10.03, -4.45, 19.39], [-5.48, -0.0, 20.96], [-7.29, -2.55, 20.97], [-10.94, -5.1, 20.98], [-7.29, -7.69, 20.93], [-10.9, -1.96, 20.93], [-7.3, -4.49, 20.95], [-5.51, -7.07, 20.94], [-7.28, -9.58, 20.93], [-8.18, -5.1, 22.56], [-10.01, -7.66, 22.51], [-8.19, -10.24, 22.51], [-10.02, -2.54, 22.52], [-8.2, -7.06, 22.5], [-10.03, -9.6, 22.53], [-8.23, -1.95, 22.61], [-10.02, -4.44, 22.59], [-5.47, -0.02, 24.11], [-7.18, -2.62, 24.15], [-10.95, -5.01, 24.2], [-7.25, -7.72, 23.96], [-10.98, -1.9, 23.98], [-7.24, -4.52, 24.1], [-5.54, -7.09, 24.02], [-7.27, -9.54, 24.0], [-2.94, -5.25, 6.94], [-4.39, -7.83, 6.96], [-8.39, -0.1, 6.95], [-4.38, -2.66, 6.98], [-13.67, -7.06, 6.8], [-15.55, -9.63, 6.69], [-2.76, -1.91, 6.75], [-4.57, -4.42, 6.74], [-5.5, -10.27, 8.26], [-1.81, -2.55, 8.27], [-5.49, -5.12, 8.26], [-12.76, -7.69, 8.29], [-5.44, -1.95, 8.33], [-12.78, -4.49, 8.3], [-10.99, -7.07, 8.31], [-12.78, -9.58, 8.3], [-2.75, -5.14, 9.91], [-4.56, -7.69, 9.92], [-13.69, -10.26, 9.92], [-4.55, -2.56, 9.92], [-13.64, -7.1, 9.9], [-15.53, -9.64, 9.88], [-2.76, -1.94, 9.9], [-4.57, -4.46, 9.89], [-10.95, -0.0, 11.48], [-1.82, -2.56, 11.48], [-5.47, -5.12, 11.48], [-12.77, -7.69, 11.48], [-5.43, -1.96, 11.48], [-12.78, -4.5, 11.48], [-10.99, -7.07, 11.48], [-12.77, -9.58, 11.48], [-13.69, -5.14, 13.06], [-4.56, -7.69, 13.06], [-13.68, -10.25, 13.06], [-4.56, -2.55, 13.06], [-13.65, -7.1, 13.06], [-15.51, -9.64, 13.06], [-2.77, -1.93, 13.06], [-4.56, -4.45, 13.06], [-10.95, -0.0, 14.64], [-1.82, -2.56, 14.64], [-5.47, -5.12, 14.64], [-12.77, -7.69, 14.64], [-5.43, -1.96, 14.64], [-12.78, -4.5, 14.64], [-10.99, -7.07, 14.64], [-12.77, -9.58, 14.64], [-13.69, -5.14, 16.22], [-4.56, -7.69, 16.22], [-13.68, -10.25, 16.22], [-4.56, -2.55, 16.22], [-13.65, -7.1, 16.22], [-15.51, -9.64, 16.22], [-2.77, -1.93, 16.22], [-4.56, -4.45, 16.22], [-10.95, -0.0, 17.8], [-1.82, -2.56, 17.8], [-5.47, -5.12, 17.8], [-12.77, -7.69, 17.8], [-5.43, -1.96, 17.8], [-12.78, -4.5, 17.8], [-10.99, -7.07, 17.8], [-12.77, -9.58, 17.8], [-2.74, -5.13, 19.37], [-4.57, -7.7, 19.37], [-13.68, -10.26, 19.38], [-4.57, -2.55, 19.37], [-13.66, -7.09, 19.36], [-15.51, -9.64, 19.39], [-2.78, -1.93, 19.37], [-4.56, -4.45, 19.39], [-16.42, -10.27, 20.98], [-1.81, -2.55, 20.91], [-5.47, -5.12, 20.97], [-12.78, -7.7, 20.9], [-5.44, -1.96, 20.94], [-12.78, -4.49, 20.94], [-11.0, -7.06, 20.96], [-12.77, -9.59, 20.97], [-2.75, -5.12, 22.52], [-4.57, -7.72, 22.53], [-8.2, -0.01, 22.58], [-4.57, -2.55, 22.53], [-13.66, -7.08, 22.48], [-15.49, -9.65, 22.58], [-2.8, -1.91, 22.5], [-4.56, -4.45, 22.57], [-5.53, -10.27, 24.17], [-1.71, -2.63, 23.88], [-5.47, -5.22, 24.14], [-12.6, -7.81, 23.76], [-5.42, -1.9, 24.03], [-12.79, -4.47, 24.06], [-11.01, -6.99, 24.15], [-12.73, -9.56, 24.1], [-6.18, -7.23, 39.39], [-14.72, -7.77, 38.33], [-4.53, -5.34, 37.6], [-6.06, -7.32, 36.63], [-14.6, -7.86, 35.68], [-4.38, -5.46, 34.8], [-5.91, -7.43, 33.92], [-14.51, -7.93, 33.03], [-4.35, -5.48, 32.14], [-5.91, -7.45, 31.25], [-14.45, -7.95, 30.33], [-4.28, -5.56, 29.46], [-5.79, -7.5, 28.45], [-14.31, -7.96, 27.66], [-4.35, -5.38, 26.81], [-13.14, -5.4, 25.63], [-5.39, -2.82, 39.39], [-2.99, -3.37, 38.33], [-3.75, -0.94, 37.6], [-5.27, -2.92, 36.63], [-2.86, -3.46, 35.68], [-3.59, -1.06, 34.8], [-5.13, -3.03, 33.92], [-2.78, -3.52, 33.03], [-3.56, -1.08, 32.14], [-5.12, -3.04, 31.25], [-2.73, -3.56, 30.35], [-3.5, -1.11, 29.66], [-4.96, -3.19, 28.51], [-2.57, -3.6, 27.59], [-3.33, -1.22, 27.19], [-9.84, -2.18, 25.41], [-13.22, -5.76, 39.39], [-10.81, -6.3, 38.33], [-11.57, -3.87, 37.6], [-13.1, -5.86, 36.63], [-10.69, -6.4, 35.68], [-11.42, -3.99, 34.8], [-12.95, -5.97, 33.92], [-10.6, -6.46, 33.03], [-11.38, -4.01, 32.14], [-12.95, -5.98, 31.25], [-10.58, -6.53, 30.38], [-11.27, -4.08, 29.43], [-12.85, -5.96, 28.41], [-10.39, -6.47, 27.78], [-10.97, -4.19, 26.81], [-8.33, -4.86, 25.6], [-1.48, -1.36, 39.39], [-10.03, -1.9, 38.33], [-5.31, -9.74, 37.6], [-1.36, -1.45, 36.63], [-9.9, -1.99, 35.68], [-16.11, -9.86, 34.8], [-1.22, -1.56, 33.92], [-9.82, -2.06, 33.03], [-16.08, -9.89, 32.14], [-1.21, -1.57, 31.25], [-9.79, -2.08, 30.44], [-16.01, -9.94, 29.44], [-1.07, -1.68, 28.4], [-9.64, -2.11, 27.89], [-15.86, -10.03, 26.81], [-13.27, -9.96, 25.86], [-9.3, -4.29, 39.39], [-6.9, -4.83, 38.33], [-7.66, -2.4, 37.6], [-9.18, -4.39, 36.63], [-6.78, -4.93, 35.68], [-7.51, -2.53, 34.8], [-9.04, -4.5, 33.92], [-6.69, -4.99, 33.03], [-7.47, -2.55, 32.14], [-9.04, -4.51, 31.25], [-6.68, -5.02, 30.38], [-7.36, -2.59, 29.48], [-8.88, -4.51, 28.53], [-6.61, -5.06, 27.71], [-7.4, -2.52, 26.84], [-4.75, -2.7, 25.62], [-14.0, -10.16, 39.39], [-6.11, -0.43, 38.33], [-12.35, -8.27, 37.6], [-13.88, -10.26, 36.63], [-5.99, -0.52, 35.68], [-12.2, -8.4, 34.8], [-8.26, -0.09, 33.92], [-5.91, -0.59, 33.03], [-12.17, -8.42, 32.14], [-8.25, -0.11, 31.25], [-5.9, -0.56, 30.38], [-12.03, -8.45, 29.1], [-8.11, -0.16, 28.53], [-5.74, -0.81, 27.74], [-10.28, -8.04, 25.65], [-8.36, -9.81, 25.43], [-10.09, -8.7, 39.39], [-7.68, -9.24, 38.33], [-8.44, -6.81, 37.6], [-9.97, -8.79, 36.63], [-7.56, -9.33, 35.68], [-8.29, -6.93, 34.8], [-9.82, -8.9, 33.92], [-7.47, -9.4, 33.03], [-8.26, -6.95, 32.14], [-9.82, -8.91, 31.25], [-7.42, -9.41, 30.42], [-8.19, -7.05, 29.41], [-9.69, -9.04, 28.2], [-7.24, -9.53, 27.82], [-8.0, -7.23, 26.75], [-5.02, -7.67, 25.68]], "relaxed_positions_A": [[-8.41, -5.25, 6.94], [-9.87, -7.83, 6.96], [-2.92, -0.1, 6.95], [-9.86, -2.66, 6.98], [-8.2, -7.06, 6.8], [-10.07, -9.63, 6.69], [-8.24, -1.91, 6.75], [-10.05, -4.42, 6.74], [-10.98, -10.27, 8.26], [-7.28, -2.55, 8.27], [-10.97, -5.12, 8.26], [-7.29, -7.69, 8.29], [-10.92, -1.95, 8.33], [-7.3, -4.49, 8.3], [-5.52, -7.07, 8.31], [-7.31, -9.58, 8.3], [-8.22, -5.14, 9.91], [-10.03, -7.69, 9.92], [-8.21, -10.26, 9.92], [-10.03, -2.56, 9.92], [-8.17, -7.1, 9.9], [-10.05, -9.64, 9.88], [-8.24, -1.94, 9.9], [-10.04, -4.46, 9.89], [-5.48, -0.0, 11.48], [-7.3, -2.56, 11.48], [-10.94, -5.12, 11.48], [-7.3, -7.69, 11.48], [-10.91, -1.96, 11.48], [-7.3, -4.5, 11.48], [-5.51, -7.07, 11.48], [-7.29, -9.58, 11.48], [-8.21, -5.14, 13.06], [-10.04, -7.69, 13.06], [-8.2, -10.25, 13.06], [-10.04, -2.55, 13.06], [-8.17, -7.1, 13.06], [-10.04, -9.64, 13.06], [-8.25, -1.93, 13.06], [-10.03, -4.45, 13.06], [-5.48, -0.0, 14.64], [-7.3, -2.56, 14.64], [-10.94, -5.12, 14.64], [-7.3, -7.69, 14.64], [-10.91, -1.96, 14.64], [-7.3, -4.5, 14.64], [-5.51, -7.07, 14.64], [-7.29, -9.58, 14.64], [-8.21, -5.14, 16.22], [-10.04, -7.69, 16.22], [-8.2, -10.25, 16.22], [-10.04, -2.55, 16.22], [-8.17, -7.1, 16.22], [-10.04, -9.64, 16.22], [-8.25, -1.93, 16.22], [-10.03, -4.45, 16.22], [-5.48, -0.0, 17.8], [-7.3, -2.56, 17.8], [-10.94, -5.12, 17.8], [-7.3, -7.69, 17.8], [-10.91, -1.96, 17.8], [-7.3, -4.5, 17.8], [-5.51, -7.07, 17.8], [-7.29, -9.58, 17.8], [-8.21, -5.13, 19.38], [-10.04, -7.69, 19.37], [-8.21, -10.25, 19.37], [-10.03, -2.55, 19.37], [-8.18, -7.09, 19.37], [-10.04, -9.63, 19.38], [-8.24, -1.93, 19.39], [-10.03, -4.45, 19.39], [-5.48, 0.0, 20.96], [-7.29, -2.55, 20.99], [-10.94, -5.1, 20.99], [-7.29, -7.68, 20.93], [-10.9, -1.96, 20.93], [-7.3, -4.49, 20.95], [-5.51, -7.07, 20.94], [-7.28, -9.58, 20.93], [-8.18, -5.1, 22.57], [-10.02, -7.66, 22.51], [-8.19, -10.23, 22.51], [-10.03, -2.53, 22.53], [-8.2, -7.06, 22.51], [-10.03, -9.59, 22.53], [-8.23, -1.94, 22.61], [-10.01, -4.44, 22.59], [-5.46, -0.0, 24.12], [-7.2, -2.61, 24.18], [-10.95, -4.99, 24.23], [-7.24, -7.72, 23.98], [-10.98, -1.89, 23.98], [-7.24, -4.51, 24.11], [-5.54, -7.09, 24.02], [-7.27, -9.54, 24.01], [-2.94, -5.25, 6.94], [-4.39, -7.83, 6.96], [-8.39, -0.1, 6.95], [-4.38, -2.66, 6.98], [-13.67, -7.06, 6.8], [-15.55, -9.63, 6.69], [-2.76, -1.91, 6.75], [-4.57, -4.42, 6.74], [-5.5, -10.27, 8.26], [-1.81, -2.55, 8.27], [-5.49, -5.12, 8.26], [-12.76, -7.69, 8.29], [-5.44, -1.95, 8.33], [-12.78, -4.49, 8.3], [-10.99, -7.07, 8.31], [-12.78, -9.58, 8.3], [-2.75, -5.14, 9.91], [-4.56, -7.69, 9.92], [-13.69, -10.26, 9.92], [-4.55, -2.56, 9.92], [-13.64, -7.1, 9.9], [-15.53, -9.64, 9.88], [-2.76, -1.94, 9.9], [-4.57, -4.46, 9.89], [-10.95, -0.0, 11.48], [-1.82, -2.56, 11.48], [-5.47, -5.12, 11.48], [-12.77, -7.69, 11.48], [-5.43, -1.96, 11.48], [-12.78, -4.5, 11.48], [-10.99, -7.07, 11.48], [-12.77, -9.58, 11.48], [-13.69, -5.14, 13.06], [-4.56, -7.69, 13.06], [-13.68, -10.25, 13.06], [-4.56, -2.55, 13.06], [-13.65, -7.1, 13.06], [-15.51, -9.64, 13.06], [-2.77, -1.93, 13.06], [-4.56, -4.45, 13.06], [-10.95, -0.0, 14.64], [-1.82, -2.56, 14.64], [-5.47, -5.12, 14.64], [-12.77, -7.69, 14.64], [-5.43, -1.96, 14.64], [-12.78, -4.5, 14.64], [-10.99, -7.07, 14.64], [-12.77, -9.58, 14.64], [-13.69, -5.14, 16.22], [-4.56, -7.69, 16.22], [-13.68, -10.25, 16.22], [-4.56, -2.55, 16.22], [-13.65, -7.1, 16.22], [-15.51, -9.64, 16.22], [-2.77, -1.93, 16.22], [-4.56, -4.45, 16.22], [-10.95, -0.0, 17.8], [-1.82, -2.56, 17.8], [-5.47, -5.12, 17.8], [-12.77, -7.69, 17.8], [-5.43, -1.96, 17.8], [-12.78, -4.5, 17.8], [-10.99, -7.07, 17.8], [-12.77, -9.58, 17.8], [-2.74, -5.13, 19.37], [-4.57, -7.7, 19.37], [-13.68, -10.26, 19.38], [-4.57, -2.55, 19.38], [-13.66, -7.09, 19.36], [-15.51, -9.64, 19.39], [-2.78, -1.92, 19.37], [-4.56, -4.45, 19.39], [-16.42, -10.28, 20.98], [-1.82, -2.55, 20.92], [-5.47, -5.12, 20.98], [-12.78, -7.69, 20.9], [-5.44, -1.95, 20.94], [-12.77, -4.49, 20.94], [-11.0, -7.05, 20.96], [-12.78, -9.59, 20.97], [-2.75, -5.11, 22.53], [-4.58, -7.72, 22.52], [-8.2, -0.0, 22.59], [-4.58, -2.54, 22.54], [-13.67, -7.07, 22.48], [-15.49, -9.65, 22.58], [-2.8, -1.91, 22.49], [-4.56, -4.45, 22.58], [-5.53, -10.27, 24.18], [-1.73, -2.61, 23.9], [-5.47, -5.22, 24.15], [-12.62, -7.79, 23.77], [-5.43, -1.89, 24.05], [-12.79, -4.46, 24.05], [-11.01, -6.98, 24.15], [-12.73, -9.54, 24.11], [-6.15, -7.26, 39.45], [-14.69, -7.8, 38.39], [-4.5, -5.37, 37.66], [-6.03, -7.35, 36.69], [-14.57, -7.89, 35.75], [-4.35, -5.49, 34.86], [-5.88, -7.46, 33.98], [-14.48, -7.96, 33.09], [-4.32, -5.51, 32.21], [-5.88, -7.47, 31.32], [-14.43, -7.96, 30.38], [-4.26, -5.58, 29.51], [-5.78, -7.47, 28.45], [-14.29, -8.0, 27.71], [-4.36, -5.42, 26.82], [-13.16, -5.34, 25.65], [-5.36, -2.85, 39.45], [-2.96, -3.39, 38.39], [-3.72, -0.96, 37.66], [-5.24, -2.95, 36.69], [-2.84, -3.49, 35.75], [-3.57, -1.09, 34.86], [-5.1, -3.06, 33.98], [-2.75, -3.55, 33.09], [-3.53, -1.11, 32.21], [-5.09, -3.07, 31.32], [-2.72, -3.58, 30.4], [-3.5, -1.12, 29.67], [-4.95, -3.21, 28.55], [-2.57, -3.63, 27.65], [-3.31, -1.27, 27.14], [-9.85, -2.21, 25.43], [-13.19, -5.79, 39.45], [-10.78, -6.33, 38.39], [-11.54, -3.9, 37.66], [-13.07, -5.88, 36.69], [-10.66, -6.42, 35.75], [-11.39, -4.02, 34.86], [-12.92, -5.99, 33.98], [-10.57, -6.49, 33.09], [-11.36, -4.04, 32.21], [-12.92, -6.01, 31.32], [-10.57, -6.55, 30.43], [-11.26, -4.1, 29.49], [-12.84, -5.98, 28.45], [-10.4, -6.5, 27.81], [-10.98, -4.22, 26.86], [-8.35, -4.82, 25.62], [-1.45, -1.39, 39.45], [-10.0, -1.93, 38.39], [-5.28, -9.77, 37.66], [-1.33, -1.48, 36.69], [-9.88, -2.02, 35.75], [-16.08, -9.89, 34.86], [-1.19, -1.59, 33.98], [-9.79, -2.09, 33.09], [-16.05, -9.91, 32.21], [-1.18, -1.6, 31.32], [-9.77, -2.1, 30.49], [-15.99, -9.94, 29.49], [-1.07, -1.68, 28.47], [-9.65, -2.14, 27.93], [-15.86, -10.07, 26.84], [-13.27, -10.01, 25.88], [-9.28, -4.32, 39.45], [-6.87, -4.86, 38.39], [-7.63, -2.43, 37.66], [-9.15, -4.42, 36.69], [-6.75, -4.96, 35.75], [-7.48, -2.55, 34.86], [-9.01, -4.53, 33.98], [-6.66, -5.02, 33.09], [-7.44, -2.58, 32.21], [-9.01, -4.54, 31.32], [-6.67, -5.06, 30.42], [-7.36, -2.62, 29.53], [-8.89, -4.54, 28.59], [-6.63, -5.07, 27.73], [-7.39, -2.52, 26.87], [-4.72, -2.79, 25.6], [-13.97, -10.19, 39.45], [-6.09, -0.46, 38.39], [-12.32, -8.3, 37.66], [-13.85, -10.29, 36.69], [-5.96, -0.55, 35.75], [-12.17, -8.43, 34.86], [-8.23, -0.12, 33.98], [-5.88, -0.62, 33.09], [-12.14, -8.45, 32.21], [-8.22, -0.13, 31.32], [-5.89, -0.6, 30.43], [-12.01, -8.48, 29.18], [-8.11, -0.19, 28.58], [-5.73, -0.85, 27.82], [-10.25, -8.03, 25.61], [-8.38, -9.81, 25.44], [-10.06, -8.72, 39.45], [-7.65, -9.26, 38.39], [-8.41, -6.84, 37.66], [-9.94, -8.82, 36.69], [-7.53, -9.36, 35.75], [-8.26, -6.96, 34.86], [-9.79, -8.93, 33.98], [-7.44, -9.42, 33.09], [-8.23, -6.98, 32.21], [-9.79, -8.94, 31.32], [-7.41, -9.44, 30.46], [-8.2, -7.1, 29.45], [-9.7, -9.06, 28.08], [-7.23, -9.52, 27.84], [-8.0, -7.23, 26.76], [-4.91, -7.74, 25.64]], "largest_force_eV_per_A": 0.035}, "notes_on_the_results": {"warnings": ["The joined cell has rearranged, moving an atom of Li in LiGa by 2.4 Å, and another search could end elsewhere."]}, "run_times": ["structure search with the learned potential PET-MAD and D3 (304 atoms): 1,050 s on 16 vCPUs (AMD EPYC).", "r²SCAN+rVV10 potentials and edges of a bulk crystal in our DFT code (8 atoms): 8 s on 16 vCPUs (Intel Xeon).", "HSE06 band edges of a bulk crystal in our DFT code (8 atoms): 14 s on 16 vCPUs (Intel Xeon).", "r²SCAN+rVV10 relaxation of a slab in our DFT code, 3 runs (112 to 304 atoms): 127 to 998 s each on 16 vCPUs (Intel Xeon).", "r²SCAN+rVV10 single point of a slab in our DFT code (304 atoms): 426 s on 60 vCPUs (Intel Xeon).", "r²SCAN+rVV10 single point of a slab in our DFT code, 2 runs (112 to 192 atoms): 166 to 403 s each on 16 vCPUs (Intel Xeon)."]}